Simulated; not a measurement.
{"subject": "Segregation of O to the Σ5 (310)[001] symmetric tilt boundary of Cu (fcc)", "series": ["Guests at the Σ5 (310)[001] symmetric tilt boundary of Cu (fcc), in which the guest changes", "O at the grain boundaries of Cu (fcc), in which the boundary changes", "O at the Σ5 (310)[001] symmetric tilt boundary of fcc metals, in which the host changes"], "method": "Plane-wave PAW r²SCAN, at a cutoff of 540 eV, with no spin–orbit coupling, zero-point energy or entropy. The periodic cell has 160 sites and one guest for every 0.81 nm² of the boundary, 9.1 Å from its images. Its size is fixed, and its second boundary, whose atoms are held, is 11.6 Å away. The learned potential PET-MAD proposed forms at the boundary from 54 starts. r²SCAN relaxed 6 of those forms, mostly the likeliest to be lowest. The perfect crystal, in a cell of 108 sites, was searched likewise. The starts had the guest both on sites and in holes, and an atom that it replaces goes to the perfect crystal. A guest beside a vacancy wasn't tried, and a large one may lie lower there. Relaxations ran to 0.015 eV/Å, looser than the program's default, on 4 k-points with a Gaussian smearing of 0.25 eV. Each energy is a single point on 32 k-points, at a smearing of 0.15 eV, with a search for lower electronic states, extrapolated to no smearing. In those the program solves a few k-points and interpolates to the rest, which isn't its default, and the search's trials take a coarser mesh. The other cells' meshes are about as dense. The other methods are such single points on r²SCAN's lowest structures, scaled to their own volume of Cu: PBEsol (510 eV, lengths × 0.9964) and RPBE (510 eV, lengths × 1.0269). Neighbours are an element's atoms up to 1.25 times as far as its nearest. A segregation energy is a form's energy less that of the guest's lowest form in the perfect crystal, so a negative one means that the boundary binds it. Whether the guest would dissolve or precipitate isn't tested.", "known_errors": "In our tests on 14 cases in metals, twice the area moved the lowest segregation energy by 0.04 eV on average (6% of the mean size, and at most 0.20 eV), and the change in the work of separation by 0.05 eV on average (5% of the mean size, and at most 0.39 eV). Harder searches on other potentials found a form over 0.05 eV lower, in the bulk or at the boundary, in none of 40 random cases, and on the faces in 1 of 40.", "lab_check": "This sort missed its lab check, of segregation energies in metals. Differences between guests' enthalpies in one metal were off by 0.43 eV, or 139% of their measured size. The median of three of our higher-energy boundaries stood for a polycrystal. Ours is the lowest site's energy at 0 K, while a measurement is made hot, and averages over many sites.", "clean_boundary": {"method": "r²SCAN", "crystal": "fcc", "sigma": 5, "disorientation_deg": 36.87, "energy_J_m2": 0.972, "excess_volume_A": 0.33, "work_of_separation_J_m2": 2.82, "roomiest_hole_radius_A": 2.03, "roomiest_hole_radius_in_the_bulk_A": 1.79, "repeat_in_coincidence_cells": 1, "found_by": "A search of 1,189 trials on interatomic potentials, ranked by the learned PET-MAD, varied the grains' slide, the boundary's number of atoms and its repeat, at the crystal's composition. r²SCAN relaxed the lowest candidates, and this is the lowest of those that ended soundly, or the simplest that ties with it."}, "in_the_perfect_crystal": [{"form": "interstitial", "r²SCAN": {"nearest_site_of_the_clean_cell_A": 1.79, "guest_to_neighbours_A": {"Cu": [1.96, 1.96, 1.96, 1.96, 1.97, 1.97]}, "guest_Voronoi_volume_A3": 7.6, "largest_move_of_the_host_A": 0.18, "guest_Bader_charge_e": -1.17}}, {"form": "in place of Cu", "r²SCAN": {"site_without_the_guest": {"neighbours": "12 Cu at a mean 2.53 Å", "Voronoi_volume_A3": 11.4}, "guest_off_that_site_A": 0.98, "guest_to_neighbours_A": {"Cu": [2.0, 2.0, 2.0, 2.01]}, "guest_Voronoi_volume_A3": 10.8, "largest_move_of_the_host_A": 0.07, "guest_Bader_charge_e": -1.06, "above_the_lowest_eV": 0.28}}], "at_the_boundary": [{"form": "interstitial, 0.2 Å from the plane", "such_places_per_nm2": 4.95, "r²SCAN": {"nearest_site_of_the_clean_cell_A": 1.75, "guest_to_neighbours_A": {"Cu": [1.94, 2.04, 2.05, 2.06, 2.06, 2.13]}, "guest_Voronoi_volume_A3": 8.5, "largest_move_of_the_host_A": 0.32, "guest_Bader_charge_e": -1.16, "segregation_energy_eV": -1.06}}, {"form": "interstitial, 0.8 Å from the plane", "such_places_per_nm2": 9.89, "r²SCAN": {"nearest_site_of_the_clean_cell_A": 1.6, "guest_to_neighbours_A": {"Cu": [1.95, 1.97, 1.97, 2.01, 2.13]}, "guest_Voronoi_volume_A3": 9.4, "largest_move_of_the_host_A": 0.43, "guest_Bader_charge_e": -1.11, "segregation_energy_eV": -0.89}}, {"form": "interstitial, on the plane", "such_places_per_nm2": 4.95, "r²SCAN": {"nearest_site_of_the_clean_cell_A": 1.78, "guest_to_neighbours_A": {"Cu": [2.01, 2.13, 2.15, 2.16, 2.16, 2.24, 2.26]}, "guest_Voronoi_volume_A3": 9.0, "largest_move_of_the_host_A": 0.24, "guest_Bader_charge_e": -1.1, "segregation_energy_eV": -0.88}}, {"form": "in place of Cu, 0.9 Å from the plane", "such_places_per_nm2": 9.89, "r²SCAN": {"site_without_the_guest": {"neighbours": "10 Cu at a mean 2.49 Å", "Voronoi_volume_A3": 11.9}, "guest_off_that_site_A": 1.02, "guest_to_neighbours_A": {"Cu": [1.96, 1.97, 1.98, 2.01]}, "guest_Voronoi_volume_A3": 11.2, "largest_move_of_the_host_A": 0.39, "guest_Bader_charge_e": -1.08, "segregation_energy_eV": -0.86}}, {"form": "interstitial, 1.1 Å from the plane", "such_places_per_nm2": 19.79, "r²SCAN": {"nearest_site_of_the_clean_cell_A": 1.37, "guest_to_neighbours_A": {"Cu": [1.9, 1.91, 1.94, 1.95]}, "guest_Voronoi_volume_A3": 9.9, "largest_move_of_the_host_A": 0.55, "guest_Bader_charge_e": -1.09, "segregation_energy_eV": -0.81}}, {"form": "interstitial, on the plane", "such_places_per_nm2": 9.89, "r²SCAN": {"nearest_site_of_the_clean_cell_A": 1.24, "guest_to_neighbours_A": {"Cu": [1.95, 1.97, 1.97, 1.99, 1.99]}, "guest_Voronoi_volume_A3": 9.6, "largest_move_of_the_host_A": 0.78, "guest_Bader_charge_e": -1.11, "segregation_energy_eV": -0.79}}], "lowest_form": {"segregation_energy_eV": {"r²SCAN": -1.06, "PBEsol": -1.04, "RPBE": -0.88}, "agreement": "The methods agree on the sign. In r²SCAN, PBEsol and RPBE the boundary binds the guest. They span 0.18 eV, or 17% of the largest."}, "cohesion": {"method": "The cell is parted at the weakest cut that was found for the clean boundary (others may be as weak) by 13 Å of vacuum, with a dipole correction, and relaxed. The change in the work of separation is the guest's energy on the faces less that in its lowest form at the boundary (Rice and Wang's measure), so a positive one strengthens it and a negative one embrittles it. This is ideal brittle parting, with no plasticity, and it matters only as far as the guest gathers there. r²SCAN relaxed 3 of the potential's forms on the faces.", "lab_check": "This sort passed its lab check, of the sign of a guest's effect on cohesion in metals. Most of those measurements are loose, and the size of the change is unchecked.", "with_the_guest_in_its_lowest_form_on_or_just_under_either_face": {"form": "added, 0.4 Å beyond the outermost plane of a face", "r²SCAN": {"guest_to_neighbours_A": {"Cu": [1.95, 1.97, 1.98, 1.99]}, "largest_move_of_the_host_A": 0.11, "guest_Bader_charge_e": -1.08, "change_in_work_function_eV": 0.15, "segregation_energy_eV": -2.18}, "change_in_work_of_separation_eV_per_guest": {"r²SCAN": -1.12, "PBEsol": -1.25, "RPBE": -1.1}, "at_this_coverage": {"r²SCAN": {"J_m2": -0.22, "percent_of_the_clean_work": -7.9}}, "agreement": "The methods agree on the sign. In r²SCAN, PBEsol and RPBE it lowers the work of separation of the boundary. They span 0.15 eV, or 12% of the largest."}, "with_the_guest_left_where_that_cut_finds_it": "the same form"}, "structure": {"about": "The lowest form at the boundary, relaxed in r²SCAN, in Å, from the guest outwards. The boundary is normal to z.", "cell": [[7.151, 5.654, 0.0], [-7.151, 5.654, 0.0], [0.0, 0.0, 23.268]], "atoms": "O 0.00 0.00 0.00; Cu -0.01 1.63 1.05; Cu -0.01 1.51 -1.37; Cu 2.00 -0.19 -0.42; Cu 0.00 -2.05 -0.21; Cu -2.01 -0.19 -0.40; Cu -0.01 -0.77 1.98; Cu -0.01 -0.80 -2.41; Cu 1.78 0.95 2.59; Cu -1.80 0.95 2.59; Cu 1.79 -2.49 1.37; Cu -1.81 -2.50 1.37; Cu 1.79 0.89 -2.93; Cu 1.79 -2.48 -1.81; Cu -1.80 -2.48 -1.81; Cu -1.80 0.89 -2.93; Cu -0.01 3.78 -0.20; Cu 3.52 1.47 0.95; Cu -3.53 1.47 0.95; Cu 1.79 3.26 1.41; Cu -1.80 3.26 1.41; Cu 1.77 3.19 -1.79; Cu -1.78 3.19 -1.79; Cu 3.52 -0.75 1.90; Cu -3.54 -0.75 1.90; Cu 3.60 1.47 -1.37; Cu 3.60 -2.01 -0.21; Cu -3.61 1.47 -1.38; Cu -3.61 -2.01 -0.21; Cu -0.01 2.69 3.17; Cu -0.01 0.37 4.23; Cu 1.78 -1.33 3.64; Cu -1.79 -1.33 3.64; Cu -0.01 -3.02 3.09; Cu -0.01 -4.21 0.95; Cu 3.60 -0.78 -2.33; Cu -3.61 -0.78 -2.32; Cu -0.01 2.62 -3.51; Cu -0.01 -4.21 -1.36; Cu -0.01 0.35 -4.62; Cu 1.80 -1.35 -4.07; Cu -0.01 -3.04 -3.52; Cu -1.81 -1.35 -4.06; Cu -0.01 4.90 1.93; Cu 5.31 -0.10 -0.17; Cu -5.33 -0.11 -0.19; Cu 0.00 4.88 -2.34; Cu 3.57 2.65 3.10; Cu -3.59 2.65 3.10; Cu 3.56 0.36 4.21; Cu -3.58 0.37 4.21; Cu 1.79 2.08 4.82; Cu -1.80 2.08 4.82; Cu 3.56 2.63 -3.52; Cu -3.58 2.63 -3.52; Cu -0.01 -1.90 5.35; Cu 3.58 0.35 -4.62; Cu -3.59 0.35 -4.62; Cu 1.78 2.04 -5.20; Cu -1.80 2.04 -5.20; Cu 5.34 0.89 2.50; Cu -5.35 0.89 2.50; Cu -0.01 -1.91 -5.76; Cu 1.78 -0.21 5.91; Cu -1.80 -0.21 5.91; Cu 5.37 0.89 -2.94; Cu -5.38 0.89 -2.94; Cu 1.78 -3.60 4.78; Cu -1.79 -3.60 4.78; Cu 1.78 -0.22 -6.31; Cu -1.80 -0.22 -6.31; Cu 1.78 -3.61 -5.20; Cu -0.01 3.78 5.38; Cu -1.80 -3.61 -5.20; Cu 5.34 -1.31 3.67; Cu -5.35 -1.31 3.66; Cu -0.01 1.50 6.48; Cu 3.56 -1.89 5.36; Cu -3.57 -1.89 5.36; Cu -0.01 -5.29 4.20; Cu 5.36 -1.35 -4.06; Cu -0.01 3.74 -5.75; Cu -5.37 -1.35 -4.06; Cu -0.01 1.48 -6.88; Cu -0.01 -5.31 -4.62; Cu 3.57 -1.91 -5.76; Cu -3.59 -1.91 -5.76; Cu 3.57 1.49 6.48; Cu -3.59 1.49 6.48; Cu -0.01 -0.77 7.61; Cu 1.78 -2.46 7.05; Cu -1.79 -2.46 7.05; Cu -0.01 -4.16 6.47; Cu 3.57 1.48 -6.88; Cu -3.58 1.48 -6.88; Cu 1.78 3.20 7.07; Cu -1.80 3.20 7.07; Cu 5.35 -0.20 5.91; Cu -5.37 -0.20 5.91; Cu -0.01 -4.17 -6.88; Cu -0.01 -0.78 -8.02; Cu 1.78 -2.47 -7.46; Cu -1.80 -2.47 -7.46; Cu 5.36 -0.22 -6.32; Cu -5.37 -0.22 -6.32; Cu 1.78 3.18 -7.46; Cu -1.80 3.18 -7.46; Cu 1.78 0.91 8.15; Cu -1.80 0.91 8.15; Cu 3.56 -0.77 7.62; Cu -3.58 -0.77 7.62; Cu 1.78 0.90 -8.55; Cu -1.80 0.90 -8.55; Cu 3.57 -0.78 -8.02; Cu -3.58 -0.78 -8.02; Cu -0.01 4.89 7.62; Cu -0.01 2.65 8.74; Cu -0.01 -3.01 8.73; Cu -0.01 4.87 -8.01; Cu -0.01 2.64 -9.14; Cu 1.78 -1.35 9.34; Cu -1.79 -1.35 9.34; Cu -0.01 -3.01 -9.13; Cu 5.36 0.91 8.15; Cu 3.57 2.65 8.74; Cu -5.37 0.91 8.15; Cu -3.59 2.65 8.74; Cu -0.01 0.35 9.87; Cu 1.78 -1.35 -9.74; Cu -1.80 -1.35 -9.74; Cu 5.35 0.90 -8.55; Cu -5.37 0.90 -8.55; Cu 3.57 2.64 -9.14; Cu -3.59 2.64 -9.14; Cu -0.01 0.35 -10.27; Cu 3.57 0.35 9.87; Cu -3.59 0.35 9.87; Cu 1.78 2.08 10.29; Cu -1.80 2.08 10.29; Cu 5.35 -1.35 9.34; Cu -5.37 -1.35 9.34; Cu 3.57 0.35 -10.27; Cu -3.59 0.35 -10.27; Cu 1.78 2.08 -10.69; Cu -1.80 2.08 -10.69; Cu 1.78 -3.57 10.29; Cu -1.80 -3.57 10.29; Cu 5.35 -1.35 -9.74; Cu -0.01 -5.30 9.87; Cu -5.37 -1.35 -9.74; Cu 1.78 -3.57 -10.69; Cu -1.80 -3.57 -10.69; Cu -0.01 -5.30 -10.27; Cu 1.78 -0.16 11.43; Cu -1.80 -0.16 11.43; Cu -0.01 -1.99 11.43; Cu -0.01 3.66 11.43; Cu 3.56 -1.99 11.43; Cu -3.59 -1.99 11.43; Cu 5.35 -0.16 11.43; Cu -5.37 -0.16 11.43"}, "run_times": ["relaxations with the learned potential PET-MAD, which propose the guest's sites, 3 runs (108 to 160 atoms): 90 to 360 s each on 16 vCPUs (AMD EPYC, Intel Xeon).", "r²SCAN relaxation, 14 runs (108 to 161 atoms): 102 to 404 s each on 8 vCPUs (AMD EPYC).", "r²SCAN single point, with a search for lower electronic states, in the DFT code, 8 runs (108 to 161 atoms): 39 to 88 s each on one H200.", "PBEsol stresses of the perfect crystal, for its lattice, in the DFT code (1 atoms): 4 s on 16 vCPUs (AMD EPYC).", "PBEsol single point, with a search for lower electronic states, in the DFT code, 2 runs (108 to 109 atoms): 24 to 27 s each on one H200.", "RPBE stresses of the perfect crystal, for its lattice, in the DFT code (1 atoms): 5 s on 16 vCPUs (AMD EPYC).", "RPBE single point, with a search for lower electronic states, in the DFT code, 3 runs (108 to 161 atoms): 30 to 36 s each on one H200.", "r²SCAN single point, with a search for lower electronic states, in the DFT code, 3 runs (161 atoms): 62 to 71 s each on one H100.", "PBEsol single point, with a search for lower electronic states, in the DFT code, 2 runs (160 to 161 atoms): 32 to 36 s each on one H100.", "RPBE single point, with a search for lower electronic states, in the DFT code (160 atoms): 39 s on one H100.", "r²SCAN relaxation, 4 runs (160 to 161 atoms): 15 to 16 s each on one H200.", "r²SCAN relaxation (160 atoms): 188 s on 16 vCPUs (AMD EPYC).", "r²SCAN single point, with a search for lower electronic states, in the DFT code, 2 runs (161 atoms): 664 to 714 s each on 32 vCPUs (AMD EPYC).", "PBEsol single point, with a search for lower electronic states, in the DFT code, 2 runs (160 to 161 atoms): 369 to 387 s each on 32 vCPUs (AMD EPYC).", "RPBE single point, with a search for lower electronic states, in the DFT code, 2 runs (160 to 161 atoms): 395 to 591 s each on 32 vCPUs (AMD EPYC)."]}